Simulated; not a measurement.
{"formula": "FrK2I3", "space_group": "P-3m1", "property": "effective masses", "method": {"name": "r²SCAN+rVV10 without spin–orbit coupling or phonons, as the bare bands' conductivity masses, averaged over each edge's carriers at 300 K", "program": "The DFT code and BoltzTraP2 26.3.1", "known_error": "In our tests against HSE06 with spin–orbit coupling, r²SCAN's mean masses were 8% off for the electrons of 12 semiconductors and 13% off for the holes of nine, which were mostly too light."}, "notes": ["A carrier's mass is the harmonic mean over directions.", "The distance to the next band is the least at one k-point, among the states within 0.1 eV of the edge.", "Spin–orbit coupling on its heavy atoms can change the masses markedly.", "The remaining notes are on the crystal's structure and ground state.", "Nearly all the compounds of Fr from which the hull is built are copies of like elements' compounds, so a missing competing phase is likelier than usual.", "The gap of a halide in r²SCAN+rVV10 is typically 25 to 35% too narrow, by our tests.", "With spin–orbit coupling a gap in r²SCAN+rVV10 is usually too narrow, so it needn't be nearer the real one than the gap without."], "values": {"electron_mass_mₑ": 0.36, "electron_masses_by_direction_mₑ": {"in the ab plane": 0.36, "along c": 0.37}, "electron_density_of_states_mass_mₑ": 0.35, "effective_density_of_conduction_states_at_300_K_per_cm3": 5.3e+18, "conduction_bottom_at": "Γ", "distance_to_the_next_conduction_band_eV": 1.22, "hole_mass_mₑ": 2.8, "hole_masses_by_direction_mₑ": {"in the ab plane": 2.9, "along c": 2.7}, "hole_density_of_states_mass_mₑ": 3.0, "effective_density_of_valence_states_at_300_K_per_cm3": 1.3e+20, "valence_top_at": "Γ", "distance_to_the_next_valence_band_eV": 0.0}, "structure": {"cell": {"a": 5.094, "c": 12.808}, "sites": [["Fr", "1a", 0, 0, 0], ["K", "2d", "1/3", "2/3", 0.3475], ["I", "1b", 0, 0, 0.5], ["I", "2d", "1/3", "2/3", 0.8042]], "relaxed_in": "r²SCAN+rVV10", "starting_structure": "a guess, made by putting other elements into another crystal's structure, with its cell estimated from like compounds, by learned potentials and a fit to DFT's volumes"}, "ground_state": {"method": "r²SCAN+rVV10", "program": "dft", "energy_above_hull_meV_per_atom": 27, "magnetic_order": "none"}, "run_times": {"this_property": ["r²SCAN+rVV10 single point with band energies, 2 runs (6 atoms, 50 k-points): 29 s (bands at 31 k-points) and 33 s (bands at 27 k-points) on 4 vCPUs (Intel Xeon).", "r²SCAN+rVV10 single point with band energies, 4 runs (6 atoms, 50 k-points): from 9 s (bands at 102 k-points) to 41 s (bands at 320 k-points) on 16 vCPUs, summing to 85 s.", "BoltzTraP2, band interpolation and Boltzmann transport (6 atoms, 9 bands, 236 irreducible k-points): 10 s on 4 vCPUs (AMD EPYC).", "Together these used 27 vCPU-minutes."]}}